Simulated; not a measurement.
{"formula": "LaMn4Si2", "space_group": "P4_2/mnm", "property": "orbital make-up of the electronic states", "method": {"name": "r²SCAN, with Löwdin's projections of the states", "program": "our DFT code", "known_error": "In our tests on 61 crystals, our DFT code and VASP agreed within 0.05 eV on a centre and 1 point on a share nine times in ten, but another choice of orbitals often changes a share by 10 to 60% of itself, and typically moves a centre by 0.1 eV, or by 0.3 for an early metal's d and 0.7 for a metal's p."}, "notes": ["Our DFT code projects the states on free atoms' orbitals, made orthogonal by Löwdin's method, and our own script averages over energy, so counts and shares are approximate.", "A shell's centre is the mean energy of the middle 80% of its filled states, over all its element's atoms, and its marks are the means around their 10% and 90% points. Its count includes its share of the bonds, so a formally empty shell has one too.", "Energies are from the Fermi level, and states are counted down to −12 eV, or −17 for La 5d and Si 3p. A shell may have gaps between its marks, so its centre is a mean and needn't be a level. Weight in a distant band can pull a mark far out, and the centre too.", "Densities of states are of both spins, and are converged to about 5%, except beside narrow peaks and in dips. Those at the Fermi level are averaged over about 0.1 eV, so beside a steep edge they take in its tail.", "The rest of the states lies in shells that aren't named, such as most elements' outer s, or in no orbital, as between the atoms. Most metals' empty p shells aren't projected on, so their neighbours' counts and shares take in part of that weight.", "The d shell of La is wide enough to take in part of the neighbours' states, so its weight in the filled states and at the Fermi level can be too high.", "The f shell of La is empty in the free atom, so its count is mixed in from other states, and its weight in the filled states and at the Fermi level depends much on the projection.", "The remaining notes are on the crystal's structure and ground state.", "r²SCAN can give a metal moments that are too large, or that the real one lacks, and can choose the wrong order.", "r²SCAN's large moments on Mn made several metals' volumes over 5% too large in our tests."], "values": {"filled_shells": {"La 5d": {"electrons_per_atom": 2.5, "centre_eV": -2.55, "lower_mark_eV": -7.4, "upper_mark_eV": -0.5}, "La 4f": {"electrons_per_atom": 0.2, "centre_eV": -1.86, "lower_mark_eV": -5.0, "upper_mark_eV": -0.3}, "Mn 3d": {"electrons_per_atom": 5.6, "centre_eV": -3.28, "lower_mark_eV": -4.5, "upper_mark_eV": -1.3}, "Si 3p": {"electrons_per_atom": 3.5, "centre_eV": -2.98, "lower_mark_eV": -5.4, "upper_mark_eV": -1.0}}, "states_at_the_fermi_level_per_eV_per_atom": 0.42, "mean_states_per_eV_per_atom_in_ranges_from_the_fermi_level": {"−1.5 to 0 eV": 0.57, "−0.3 to 0 eV": 0.34, "0 to 0.3 eV": 0.68, "0 to 1.5 eV": 0.91}, "shares_at_the_fermi_level_percent": {"Mn 3d": 61, "La 5d": 18, "Si 3p": 6, "La 4f": 2, "the rest": 14}, "states_at_the_fermi_level_per_eV_per_atom_of_its_element": {"La 5d": 0.53, "La 4f": 0.067, "Mn 3d": 0.45, "Si 3p": 0.083}}, "structure": {"cell": {"a": 7.861, "c": 3.941}, "sites": [["La", "2a", 0, 0, 0], ["Mn", "8i", 0.1544, 0.5859, 0], ["Si", "4f", 0.2846, 0.2846, 0]], "relaxed_in": "r²SCAN", "starting_structure": "a guess, made by putting other elements into a known structure and scaling its cell"}, "ground_state": {"method": "r²SCAN", "program": "our DFT code", "energy_above_hull_meV_per_atom": 8, "magnetic_order": "antiferromagnetic"}, "notes_on_the_results": {"notes": ["Within 1.5 eV of the Fermi level the density of states, per eV and atom and averaged over about 0.1 eV, is highest (1.36) at +1.35 eV. Within 1.5 eV of the Fermi level it is lowest (0.33) at −0.15 eV."]}, "run_times": {"this_property": ["Our DFT code, r²SCAN single point with density of states (14 atoms, 225 k-points, 1,377-point k-mesh for the density of states, spin-polarised): 3.0 min on 16 vCPUs (Intel Xeon)."]}}